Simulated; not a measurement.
{"formula": "Ba4Zn3F14", "space_group": "P-62m", "property": "phonon spectrum", "method": {"name": "harmonic phonons by finite displacements in r²SCAN", "program": "Our DFT code for the forces and phonopy 4.13 for the interpolation, with our own scripts for the force constants and sums", "known_error": "In our tests of r²SCAN, 11 of 136 crystals with a measured structure had an imaginary mode, and in 7 crystals whose lowest mode was at 20i to 73i cm⁻¹, VASP's lay within 9 cm⁻¹ of it."}, "notes": ["The LO–TO splitting is from Born charges and ε∞ found by perturbation theory in our DFT code with r²SCAN.", "The optical frequencies at Γ are without the shift of the longitudinal modes.", "The zone's boundary is listed only where a wave doubles the cell.", "A negative frequency is an imaginary one.", "The remaining notes are on the crystal's structure and ground state.", "The gap of a halide in r²SCAN is typically 25 to 35% too narrow, by our tests."], "caution": "Some of these results are doubtful; see the notes after them.", "structure": {"cell": {"a": 7.09, "c": 7.428}, "sites": [["Ba", "2c", "1/3", "2/3", 0], ["Ba", "2e", 0, 0, 0.2431], ["Zn", "3g", 0.4729, 0, 0.5], ["F", "2d", "1/3", "2/3", 0.5], ["F", "3f", 0.73, 0, 0], ["F", "3g", 0.7503, 0, 0.5], ["F", "6i", 0.3947, 0, 0.2477]], "relaxed_in": "r²SCAN", "starting_structure": "a guess, made by putting other elements into another crystal's structure, and relaxing or resizing it with learned potentials"}, "values": {"has_imaginary_modes": true, "most_imaginary_frequency_cm-1": -28, "most_imaginary_at": "K", "highest_frequency_cm-1": 472, "optical_frequencies_at_gamma_cm-1": [38, 77, 81, 81, 82, 82, 85, 89, 94, 94, 113, 113, 117, 117, 130, 130, 135, 135, 161, 161, 164, 164, 168, 173, 175, 177, 177, 179, 179, 189, 215, 215, 215, 218, 218, 226, 228, 228, 232, 249, 251, 251, 264, 264, 288, 288, 297, 298, 305, 353, 353, 386, 386, 394, 397, 397, 404, 447, 456, 456], "highest_longitudinal_frequency_at_gamma_cm-1": 471, "frequencies_at_zone_boundary_cm-1": {"M": [42, 47, 52, 59, 60, 61, 63, 76, 76, 81, 85, 93, 96, 97, 117, 118, 124, 135, 136, 145, 148, 155, 157, 158, 162, 163, 173, 180, 181, 182, 190, 205, 207, 208, 213, 213, 218, 219, 223, 226, 230, 230, 249, 256, 256, 258, 280, 285, 296, 301, 304, 340, 342, 366, 375, 389, 397, 399, 402, 414, 455, 458, 470], "A": [49, 49, 50, 50, 59, 79, 81, 83, 83, 88, 109, 109, 109, 110, 110, 116, 119, 124, 124, 138, 138, 138, 147, 147, 171, 172, 172, 176, 178, 178, 179, 179, 198, 209, 209, 210, 215, 233, 233, 237, 237, 241, 241, 263, 263, 277, 277, 278, 280, 287, 296, 321, 351, 351, 385, 385, 388, 402, 402, 446, 456, 456, 472], "L": [50, 56, 57, 67, 67, 68, 71, 74, 76, 79, 89, 93, 94, 107, 108, 121, 123, 132, 143, 145, 149, 153, 155, 156, 160, 167, 170, 180, 180, 181, 186, 186, 200, 201, 207, 216, 216, 225, 226, 236, 237, 242, 248, 250, 253, 263, 269, 280, 292, 297, 315, 319, 329, 359, 371, 382, 400, 407, 422, 430, 454, 458, 465]}, "dispersion_cm-1": {"(ζ, 0, 0)": {"ζ = 0": [0, 0, 0, 38, 77, 81, 81, 82, 85, 87, 89, 94, 102, 113, 117, 117, 121, 130, 135, 135, 136, 161, 163, 164, 164, 168, 173, 175, 177, 177, 179, 189, 206, 215, 215, 218, 218, 225, 226, 228, 232, 241, 249, 251, 251, 264, 288, 288, 296, 297, 298, 305, 353, 386, 386, 394, 397, 397, 404, 413, 447, 456, 467], "ζ = 1/4*": [31, 31, 41, 55, 60, 71, 76, 79, 81, 85, 88, 93, 95, 106, 111, 115, 131, 134, 136, 141, 142, 154, 159, 159, 168, 168, 171, 176, 178, 181, 183, 197, 207, 209, 214, 217, 218, 225, 225, 228, 228, 240, 242, 254, 255, 263, 284, 287, 295, 297, 308, 312, 357, 372, 383, 390, 397, 397, 403, 413, 452, 457, 468], "ζ = 1/2": [42, 47, 52, 59, 60, 61, 63, 76, 76, 81, 85, 93, 96, 97, 117, 118, 124, 135, 136, 145, 148, 155, 157, 158, 162, 163, 173, 180, 181, 182, 190, 205, 207, 208, 213, 213, 218, 219, 223, 226, 230, 230, 249, 256, 256, 258, 280, 285, 296, 301, 304, 340, 342, 366, 375, 389, 397, 399, 402, 414, 455, 458, 470]}, "(ζ, ζ, 0)": {"ζ = 0": [0, 0, 0, 38, 77, 81, 81, 82, 85, 87, 89, 94, 102, 113, 117, 117, 121, 130, 135, 135, 136, 161, 163, 164, 164, 168, 173, 175, 177, 177, 179, 189, 206, 215, 215, 218, 218, 225, 226, 228, 232, 241, 249, 251, 251, 264, 288, 288, 296, 297, 298, 305, 353, 386, 386, 394, 397, 397, 404, 413, 447, 456, 467], "ζ = 1/3": [-28, 44, 44, 65, 66, 66, 68, 68, 70, 90, 90, 94, 94, 105, 122, 122, 126, 132, 136, 141, 141, 152, 152, 163, 163, 163, 176, 180, 181, 181, 193, 207, 207, 207, 207, 218, 220, 220, 223, 223, 225, 229, 253, 253, 257, 257, 273, 296, 297, 297, 316, 332, 332, 372, 381, 381, 398, 398, 401, 413, 457, 457, 471], "ζ = 1/2": [42, 47, 52, 59, 60, 61, 63, 76, 76, 81, 85, 93, 96, 97, 117, 118, 124, 135, 136, 145, 148, 155, 157, 158, 162, 163, 173, 180, 181, 182, 190, 205, 207, 208, 213, 213, 218, 219, 223, 226, 230, 230, 249, 256, 256, 258, 280, 285, 296, 301, 304, 340, 342, 366, 375, 389, 397, 399, 402, 414, 455, 458, 470]}, "(0, 0, ζ)": {"ζ = 0": [0, 0, 0, 38, 81, 81, 82, 82, 82, 85, 94, 94, 106, 113, 113, 117, 117, 130, 130, 135, 135, 161, 161, 164, 164, 168, 173, 177, 177, 179, 179, 179, 189, 215, 215, 215, 218, 218, 228, 228, 232, 249, 251, 251, 264, 264, 288, 288, 288, 297, 299, 305, 353, 353, 386, 386, 394, 397, 397, 447, 456, 456, 471], "ζ = 1/4*": [26, 26, 48, 48, 69, 69, 83, 83, 83, 94, 102, 102, 102, 112, 112, 117, 117, 126, 126, 137, 137, 153, 153, 156, 171, 171, 174, 174, 176, 176, 180, 180, 194, 210, 210, 213, 222, 227, 227, 231, 231, 248, 248, 262, 263, 263, 283, 283, 288, 292, 296, 314, 352, 352, 386, 386, 391, 400, 400, 446, 456, 456, 472], "ζ = 1/2": [49, 49, 50, 50, 59, 79, 81, 83, 83, 88, 109, 109, 109, 110, 110, 116, 119, 124, 124, 138, 138, 138, 147, 147, 171, 172, 172, 176, 178, 178, 179, 179, 198, 209, 209, 210, 215, 233, 233, 237, 237, 241, 241, 263, 263, 277, 277, 278, 280, 287, 296, 321, 351, 351, 385, 385, 388, 402, 402, 446, 456, 456, 472]}}, "density_of_states": {"bin_width_cm-1": 25, "percent_of_modes": [0, 3, 8, 9, 6, 8, 9, 8, 9, 8, 6, 5, 3, 1, 3, 4, 4, 1, 5], "percent_imaginary": 0.2}, "mean_frequency_cm-1": null, "zero_point_energy_meV_per_atom": null, "vibrational_entropy_J_per_K_mol_atoms": null, "isochoric_heat_capacity_J_per_K_mol_atoms": null}, "ground_state": {"method": "r²SCAN", "program": "our DFT code", "energy_above_hull_meV_per_atom": 16, "magnetic_order": "none"}, "notes_on_the_results": {"notes": ["The force constants are from frozen waves at 4 distinct wavevectors, on a superlattice that is at least 14 Å across. One more wave was calculated, where the interpolation was imaginary.", "There are imaginary modes at 1 of the 5 wavevectors that were calculated. The lowest calculated mode is 28i cm⁻¹ at K. It has 61% of its kinetic energy on F and 37% on Zn, and moves the atoms mostly perpendicular to c. F moves furthest. So the crystal would distort at 0 K, unless zero-point motion prevents it. Heat can make such a structure stable, which harmonic phonons can't show.", "The sums over the modes don't count as values, since they need every mode to be real. With every imaginary mode, which is 0.2% of all, taken as a real one of the same size, the sums over the zone give a mean frequency of 211 cm⁻¹, a zero-point energy of 39.3 meV per atom, and at 298 K an entropy of 30.2 and a heat capacity of 22.5 J/(K·mol of atoms).", "The dispersion's lines are in the reciprocal axes of the conventional cell, and run from Γ up to the wave that doubles the primitive cell. A point with * is interpolated, which is least sure for the lowest branches, and can make a real mode imaginary. At ζ = 0 the longitudinal modes have their shift for that direction. Here the interpolation may well make the lowest modes too soft."]}, "run_times": {"this_property": ["Our DFT code, r²SCAN single point, 2 runs (21 atoms): 18 s (36 k-points) and 24 s (48 k-points) on 4 vCPUs (AMD EPYC).", "Our DFT code, r²SCAN single point, 77 runs: from 7 s (21 atoms, 48 k-points) to 27 s (42 atoms, 24 k-points) on 16 vCPUs, summing to 22 min.", "Our DFT code, r²SCAN DFPT permittivity and Born charges with their ground state (21 atoms, 48 k-points, further k-points of its own for the field's response): 16 s on 16 vCPUs (AMD EPYC).", "phonopy, phonon spectrum and thermal properties from given force constants (21 atoms): 6 s on 4 vCPUs (Intel Xeon).", "phonopy, phonon density of states from given force constants (21 atoms): 3 s on 4 vCPUs (Intel Xeon).", "phonopy, phonon dispersion from given force constants (21 atoms): 3 s on 4 vCPUs (Intel Xeon).", "Together these used 5.9 vCPU-hours."]}}